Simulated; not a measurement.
{"reaction": "Rh(EtCp)(chd) + OH → Rh(cyclo[C(CHCH3)CHCHCHCH])(chd) + H2O", "what": "Abstraction in the gas: OH takes H from C.", "abbreviations": {"EtCp": "ethylcyclopentadienyl, C7H9", "chd": "1,3-cyclohexadiene, C6H8"}, "about": "One reaction of two uncharged molecules in the gas. The first is a precursor for atomic layer or chemical vapour deposition, a fragment of one or the product of its earlier exchanges, and the other a co-reactant, etchant, by-product or radical that it may meet. Such reactions run where doses overlap, and are only analogues of those on a surface. The reaction was listed by rule, so the same pair may react faster in another way, and its molecules may never have been made. Each is taken as a monomer, though some, such as BH3 and many of Al's, dimerise. Formulas show which atoms are joined, and no multiple bonds.", "method": {"program": "PySCF 2.15.1, in Gaussian basis sets with density fitting. Elements beyond Kr have scalar-relativistic core potentials, and lighter ones no relativity.", "search": "The learned potential OrbMol-v2 searched each molecule's shapes, conformers and spins. It sought the path from random guesses with the bonds half made, and by drawing the free molecules together, and followed each saddle down on both sides. Isomers of one complex are taken to interconvert freely.", "structures": "The lowest few forms of each molecule and the lowest path's saddles were relaxed in ωB97X-D3(BJ), in def2-TZVP with def2-SVP on C and H. So were that path's intermediates, and the reactants' complex and the deepest one where the potential binds them by over 34 kJ/mol, in one whole spin. That functional also gave the harmonic vibrations (by finite differences), the dipoles, the Mayer bond orders and the Hirshfeld charges, whose free atoms are spherical, spin-restricted Hartree–Fock ones.", "energies": "Single points on those structures in def2-TZVPD, with no counterpoise correction. ωB97M-V is the main method, and each molecule has the spin that is lowest in it. Open shells are unrestricted, and so is a singlet saddle, pair's complex or molecule with a partly filled d shell, where ωB97X-D3(BJ) finds that lower. Those states were tested for stability only in that functional, from which the others start. The d⁰ molecules of Cr, Ru and Os were tested too, unless a doubt says otherwise, but are taken as open shells only where all four functionals prefer that by 8 kJ/mol or more, since exact exchange favours it. Other singlet molecules are restricted and untested. r²SCAN has no exact exchange, and usually puts barriers too low. Spin–orbit coupling is left out, but for the levels of free O, OH and halogen atoms, which are from separate first-order PBE0 runs in our DFT code.", "thermal_terms": "Ideal gases at 1 bar, of rigid rotors with unscaled harmonic vibrations, each in one conformer. The entropy of modes under about 100 cm⁻¹ is damped by Grimme's formula. All the methods share these terms.", "rates": "Transition-state theory from the free reactants over each saddle, with Eckart's tunnelling. That is in series with their meeting, as hard spheres 5 Å across, and with the products' parting, by detailed balance with such a meeting (or for a single product, with its falling apart at kT/h). They're forward rates, in the limit of high pressure, with any complex in a steady state. An error of 10 kJ/mol changes one eightfold at 300 °C. The shared entropies' error can be tenfold too, and isn't in the spread."}, "known_errors": ["Against measurements on small molecules, ωB97M-V missed three of our five marks. Its reaction enthalpies are off by 7 kJ/mol on average (8%) in 27 cases with no transition metal, which passed, and by 20 (24%) in 14 with one, which missed. Its 16 rates of abstraction are off threefold on average, which passed. Its 12 other rates are off twentyfold, and their changes between like cases by 106%, which missed. The worst are its only two of transition metals: Ti(NMe2)4 with NH3 is ten million times too slow, for no known reason, and Fe(CO)4 with H2, which changes spin, 20,000 times too fast. Its 20 activation energies are off by 7 kJ/mol (42%), which missed. In that order CCSD(T), which lacks that Ti case, is off by 6%, 16%, elevenfold, eightfold and 21%. Four more cases have no calculated rate. Nearly all the rates are of silanes and germanes, and none is of Mo, W, Ru, Rh or Ir, nor of an exchange between centres, a silylation, an addition to an oxo or a transfer of O.", "In 47 random cases with a rate, most of them small, a separate search from other random starts gave one over ten times higher in 1 (2%), by 300,000 times, and over ten times lower in 2.", "DFT refines only the potential's lowest saddle for a stage, unless that fails. "], "molecules": {"Rh(EtCp)(chd)": {"spin": "singlet", "reacting_bonds": ["C–H 1.10 Å, order 0.94"], "charges_e": ["Rh +0.33", "C -0.07"], "dipole_D": 0.2, "symmetry_number": 1}, "OH": {"spin": "doublet", "dipole_D": 1.75, "symmetry_number": 1}, "Rh(cyclo[C(CHCH3)CHCHCHCH])(chd)": {"spin": "doublet", "charges_e": ["Rh +0.33"], "dipole_D": 0.45, "symmetry_number": 1}, "H2O": {"spin": "singlet", "reacting_bonds": ["O–H 0.96 Å, order 1.00"], "dipole_D": 2.05, "symmetry_number": 2}}, "reaction_enthalpy_at_298_K_kJ_mol": {"ωB97M-V": -115.9, "PW6B95-D3(BJ)": -124.5, "PBE0-D3(BJ)": -123.4, "r²SCAN-D4": -132.6, "range": "16.7 kJ/mol, 13% of their mean size", "signs": "agree"}, "of_which_zero_point_kJ_mol": -4.8, "reaction_entropy_at_298_K_J_mol_K": 25.1, "ωB97M-V_reaction_free_energy_at_1_bar_kJ_mol": {"100 °C": -125.1, "200 °C": -127.5, "300 °C": -129.8, "400 °C": -132.1}, "paths": [{"whole_spin": "doublet", "tries": 224, "path": "The lowest found. A lower one may exist.", "stages": [{"saddle_between": "the reactants' complex and the products' complex, by descents in DFT", "imaginary_mode_cm-1": "205i", "enthalpy_over_the_free_reactants_at_298_K_kJ_mol": {"ωB97M-V": -6.3, "PW6B95-D3(BJ)": -17.4, "PBE0-D3(BJ)": -19.2, "r²SCAN-D4": -34.0, "range": "27.7 kJ/mol, 144% of their mean size", "signs": "agree"}, "of_which_zero_point_kJ_mol": -1.4, "entropy_at_298_K_J_mol_K": -131.1, "parting": ["C–H 1.15 Å, order 0.78"], "forming": ["O–H 1.53 Å, order 0.23"], "charge_on_the_first_reactants_atoms_e": 0.04, "spin_on_them": 0.24, "structure_Å": "Rh 0.00 0.00 0.00; C -0.73 2.32 3.02; H -1.47 2.16 2.23; H -0.79 3.37 3.36; H -1.00 1.68 3.88; C 0.67 1.99 2.53; H 1.42 2.16 3.31; H 0.95 2.73 1.69; C 0.84 0.62 1.94; C 1.96 0.20 1.14; H 2.78 0.84 0.83; C 1.78 -1.17 0.82; H 2.45 -1.79 0.22; C 0.54 -1.60 1.41; H 0.13 -2.61 1.35; C -0.02 -0.51 2.14; H -0.93 -0.54 2.74; C -0.44 -0.17 -2.03; H 0.24 -0.70 -2.71; C -0.24 1.21 -1.68; H 0.61 1.78 -2.07; C -1.11 1.68 -0.65; H -0.84 2.64 -0.21; C -2.59 1.35 -0.68; H -3.02 1.57 0.31; H -3.11 2.03 -1.39; C -2.81 -0.12 -1.05; H -3.44 -0.22 -1.95; H -3.34 -0.65 -0.24; C -1.47 -0.81 -1.28; H -1.52 -1.90 -1.36; O 1.42 3.75 0.65; H 1.79 4.38 1.30"}], "lowest_complexes_found": [{"what": "the reactants' complex", "enthalpy_over_the_free_reactants_at_298_K_kJ_mol": {"ωB97M-V": -150.0, "PW6B95-D3(BJ)": -144.4, "PBE0-D3(BJ)": -139.2, "r²SCAN-D4": -155.5, "range": "16.3 kJ/mol, 11% of their mean size", "signs": "agree"}, "entropy_at_298_K_J_mol_K": -139.8, "parting": ["C–H 1.10 Å, order 0.94"], "forming": ["O–H 3.28 Å, order 0.00"], "other_bonds_between_the_two": ["Rh–O 1.95 Å, order 0.84"], "charge_on_the_first_reactants_atoms_e": 0.3, "spin_on_them": 0.86}]}], "rates": {"°C": [100, 200, 300, 400], "log10_rate_constant_cm3_per_molecule_and_s": {"ωB97M-V": [-12.5, -12.5, -12.6, -12.6], "PW6B95-D3(BJ)": [-10.9, -11.3, -11.6, -11.7], "PBE0-D3(BJ)": [-10.7, -11.1, -11.4, -11.6], "r²SCAN-D4": [-9.3, -9.7, -10.1, -10.4], "range": [3.2, 2.8, 2.5, 2.2]}, "ωB97M-V_log10_chance_per_collision": [-3.2, -3.3, -3.4, -3.4], "ωB97M-V_limited_at_300_°C_by": "a saddle", "ωB97M-V_tunnelling_factor_at_the_highest_saddle": [1.0, 1.0, 1.0, 1.0]}, "doubts": ["Some of these results are doubtful; see the notes after them."], "notes_on_the_results": {"doubts": ["DFT didn't confirm the potential's lowest saddle for a stage of the doublet path, so the one given is from its next, which was up to 39 kJ/mol higher.", "Its highest saddle lies below the free reactants in electronic energy, where transition-state theory overstates the rate. No barrier was sought on the way into the complex before it."]}, "run_times": ["search over shapes, conformers and spins, with the learned potential OrbMol-v2, 2 runs (30 to 31 atoms): 297 to 333 s each on 16 vCPUs (AMD EPYC).", "ωB97X-D3(BJ) relaxations and vibrations, and single points in four functionals, in PySCF, 2 runs (30 to 31 atoms): 4,658 to 5,455 s each on 16 vCPUs (AMD EPYC).", "search over shapes, conformers and spins, with the learned potential OrbMol-v2, 2 runs (2 to 3 atoms): 9 to 13 s each on 4 vCPUs (Intel Xeon).", "ωB97X-D3(BJ) relaxations and vibrations, and single points in four functionals, in PySCF, 2 runs (2 to 3 atoms): 7 to 18 s each on 4 vCPUs (AMD EPYC).", "search for a reaction's path, with the learned potential OrbMol-v2, 2 runs (33 atoms): 2,128 to 2,715 s each on 16 vCPUs (AMD EPYC).", "ωB97X-D3(BJ) saddle search and vibrations, and single points in four functionals, in PySCF (33 atoms): 23,903 s on 16 vCPUs (AMD EPYC).", "ωB97X-D3(BJ) descents from a saddle, in PySCF (33 atoms): 7,564 s on 16 vCPUs (Intel Xeon).", "ωB97X-D3(BJ) relaxation of a complex, its vibrations, and single points in four functionals, in PySCF (33 atoms): 7,861 s on 16 vCPUs (AMD EPYC)."]}